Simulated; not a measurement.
{"reaction": "ReF6 + AlCl3 → ReClF5 + AlCl2F", "what": "Exchange of ligands in the gas: F on Re changes places with Cl on the Al of AlCl3.", "about": "One reaction of two uncharged molecules in the gas. The first is a precursor for atomic layer or chemical vapour deposition, a fragment of one or the product of its earlier exchanges, and the other a co-reactant, etchant, by-product or radical that it may meet. Such reactions run where doses overlap, and are only analogues of those on a surface. The reaction was listed by rule, so the same pair may react faster in another way, and its molecules may never have been made. Each is taken as a monomer, though some, such as BH3 and many of Al's, dimerise. Formulas show which atoms are joined, and no multiple bonds.", "method": {"program": "PySCF 2.15.1, in Gaussian basis sets with density fitting. Elements beyond Kr have scalar-relativistic core potentials, and lighter ones no relativity.", "search": "The learned potential OrbMol-v2 searched each molecule's shapes, conformers and spins. It sought the path from random guesses with the bonds half made, and by drawing the free molecules together, and followed each saddle down on both sides. Isomers of one complex are taken to interconvert freely.", "structures": "The lowest few forms of each molecule and the lowest path's saddles were relaxed in ωB97X-D3(BJ), in def2-TZVP with def2-SVP on C and H. So were that path's intermediates, and the reactants' complex and the deepest one where the potential binds them by over 34 kJ/mol, in one whole spin. That functional also gave the harmonic vibrations (by finite differences), the dipoles, the Mayer bond orders and the Hirshfeld charges, whose free atoms are spherical, spin-restricted Hartree–Fock ones.", "energies": "Single points on those structures in def2-TZVPD, with no counterpoise correction. ωB97M-V is the main method, and each molecule has the spin that is lowest in it. Open shells are unrestricted, and so is a singlet saddle, pair's complex or molecule with a partly filled d shell, where ωB97X-D3(BJ) finds that lower. Those states were tested for stability only in that functional, from which the others start. The d⁰ molecules of Cr, Ru and Os were tested too, unless a doubt says otherwise, but are taken as open shells only where all four functionals prefer that by 8 kJ/mol or more, since exact exchange favours it. Other singlet molecules are restricted and untested. r²SCAN has no exact exchange, and usually puts barriers too low. Spin–orbit coupling is left out, but for the levels of free O, OH and halogen atoms, which are from separate first-order PBE0 runs in our DFT code.", "CCSD(T)": "On restricted Hartree–Fock orbitals with a frozen core, in def2-TZVPP, plus MP2's change on going to def2-QZVPP. It isn't extrapolated to a complete basis. Transition metals' outer s and p shells, and the d shells of Ga to Br and In to I, are correlated in these valence bases with no counterpoise correction, which overbinds their saddles and complexes (by up to 26 kJ/mol, or 39%, in a few tests in MP2).", "thermal_terms": "Ideal gases at 1 bar, of rigid rotors with unscaled harmonic vibrations, each in one conformer. The entropy of modes under about 100 cm⁻¹ is damped by Grimme's formula. All the methods share these terms.", "rates": "Transition-state theory from the free reactants over each saddle, with Eckart's tunnelling. That is in series with their meeting, as hard spheres 5 Å across, and with the products' parting, by detailed balance with such a meeting (or for a single product, with its falling apart at kT/h). They're forward rates, in the limit of high pressure, with any complex in a steady state. An error of 10 kJ/mol changes one eightfold at 300 °C. The shared entropies' error can be tenfold too, and isn't in the spread."}, "known_errors": ["Against measurements on small molecules, ωB97M-V missed three of our five marks. Its reaction enthalpies are off by 7 kJ/mol on average (8%) in 27 cases with no transition metal, which passed, and by 20 (24%) in 14 with one, which missed. Its 16 rates of abstraction are off threefold on average, which passed. Its 12 other rates are off twentyfold, and their changes between like cases by 106%, which missed. The worst are its only two of transition metals: Ti(NMe2)4 with NH3 is ten million times too slow, for no known reason, and Fe(CO)4 with H2, which changes spin, 20,000 times too fast. Its 20 activation energies are off by 7 kJ/mol (42%), which missed. In that order CCSD(T), which lacks that Ti case, is off by 6%, 16%, elevenfold, eightfold and 21%. Four more cases have no calculated rate. Nearly all the rates are of silanes and germanes, and none is of Mo, W, Ru, Rh or Ir, nor of an exchange between centres, a silylation, an addition to an oxo or a transfer of O.", "In 47 random cases with a rate, most of them small, a separate search from other random starts gave one over ten times higher in 1 (2%), by 300,000 times, and over ten times lower in 2.", "DFT refines only the potential's lowest saddle for a stage, unless that fails. "], "molecules": {"ReF6": {"spin": "doublet", "reacting_bonds": ["Re–F 1.82 Å, order 1.07"], "charges_e": ["Re +0.92"], "dipole_D": 0.0, "symmetry_number": 24}, "AlCl3": {"spin": "singlet", "reacting_bonds": ["Al–Cl 2.07 Å, order 1.27"], "charges_e": ["Al +0.54"], "dipole_D": 0.0, "symmetry_number": 6}, "ReClF5": {"spin": "doublet", "reacting_bonds": ["Re–Cl 2.24 Å, order 1.22"], "charges_e": ["Re +0.84"], "dipole_D": 1.09, "symmetry_number": 4}, "AlCl2F": {"spin": "singlet", "reacting_bonds": ["Al–F 1.64 Å, order 1.15"], "charges_e": ["Al +0.64"], "dipole_D": 0.42, "symmetry_number": 2}}, "reaction_enthalpy_at_298_K_kJ_mol": {"ωB97M-V": -11.8, "PW6B95-D3(BJ)": -19.8, "PBE0-D3(BJ)": -16.1, "r²SCAN-D4": -16.8, "CCSD(T)": -24.6, "range": "12.8 kJ/mol, 72% of their mean size", "signs": "agree"}, "of_which_zero_point_kJ_mol": 1.5, "reaction_entropy_at_298_K_J_mol_K": 17.5, "ωB97M-V_reaction_free_energy_at_1_bar_kJ_mol": {"100 °C": -18.2, "200 °C": -19.8, "300 °C": -21.3, "400 °C": -22.8}, "paths": [{"whole_spin": "doublet", "tries": 192, "path": "The lowest found. A lower one may exist.", "stages": [{"saddle_between": "the reactants' complex and an intermediate with both the old and the new bonds, by descents in DFT", "imaginary_mode_cm-1": "95i", "enthalpy_over_the_free_reactants_at_298_K_kJ_mol": {"ωB97M-V": -7.9, "PW6B95-D3(BJ)": -7.4, "PBE0-D3(BJ)": -1.5, "r²SCAN-D4": -9.5, "range": "8.0 kJ/mol, of values near zero", "signs": "too near zero to tell"}, "of_which_zero_point_kJ_mol": 6.8, "entropy_at_298_K_J_mol_K": -164.6, "parting": ["Re–F 1.97 Å, order 0.58", "Al–Cl 2.12 Å, order 1.02"], "forming": ["Re–Cl 3.27 Å, order 0.23", "Al–F 1.90 Å, order 0.45"], "charge_on_the_first_reactants_atoms_e": 0.24, "spin_on_them": 0.98, "structure_Å": "Re 0.00 0.00 0.00; F -0.41 0.40 -1.73; F 0.83 -1.61 0.21; F -1.58 -0.88 -0.18; F -0.51 -0.24 1.89; F -0.41 1.70 0.45; F 1.68 0.40 -0.57; Al 0.38 0.39 3.45; Cl -0.79 2.00 4.05; Cl 2.12 0.87 2.34; Cl 0.48 -1.32 4.64"}, {"saddle_between": "an intermediate with both the old and the new bonds and the products' complex, by descents in DFT", "imaginary_mode_cm-1": "76i", "enthalpy_over_the_free_reactants_at_298_K_kJ_mol": {"ωB97M-V": -16.4, "PW6B95-D3(BJ)": -21.6, "PBE0-D3(BJ)": -13.9, "r²SCAN-D4": -25.3, "range": "11.4 kJ/mol, 59% of their mean size", "signs": "agree"}, "of_which_zero_point_kJ_mol": 7.4, "entropy_at_298_K_J_mol_K": -177.1, "parting": ["Re–F 2.47 Å, order 0.19", "Al–Cl 2.36 Å, order 0.53"], "forming": ["Re–Cl 2.35 Å, order 0.79", "Al–F 1.71 Å, order 0.85"], "charge_on_the_first_reactants_atoms_e": -0.05, "spin_on_them": 0.97, "structure_Å": "Re 0.00 0.00 0.00; F -0.88 -0.07 -1.62; F -0.37 0.88 2.28; F -1.74 0.07 0.50; F 1.37 -0.13 -1.23; F -0.08 -1.82 0.21; F 1.47 -0.02 1.06; Al -0.31 2.58 2.16; Cl 1.41 3.44 2.92; Cl -2.16 3.52 2.30; Cl 0.09 2.35 -0.16"}], "lowest_complexes_found": [{"what": "the products' complex", "enthalpy_over_the_free_reactants_at_298_K_kJ_mol": {"ωB97M-V": -72.3, "PW6B95-D3(BJ)": -81.4, "PBE0-D3(BJ)": -72.4, "r²SCAN-D4": -78.8, "range": "9.1 kJ/mol, 12% of their mean size", "signs": "agree"}, "entropy_at_298_K_J_mol_K": -147.5, "parting": ["Re–F 3.64 Å, order 0.00", "Al–Cl 3.56 Å, order 0.00"], "forming": ["Re–Cl 2.20 Å, order 1.38", "Al–F 1.66 Å, order 1.06"], "other_bonds_between_the_two": ["F–Al 1.91 Å, order 0.42"], "charge_on_the_first_reactants_atoms_e": -0.02, "spin_on_them": 0.87}, {"what": "the reactants' complex", "enthalpy_over_the_free_reactants_at_298_K_kJ_mol": {"ωB97M-V": -45.4, "PW6B95-D3(BJ)": -44.1, "PBE0-D3(BJ)": -39.6, "r²SCAN-D4": -45.8, "range": "6.2 kJ/mol, 14% of their mean size", "signs": "agree"}, "entropy_at_298_K_J_mol_K": -151.3, "parting": ["Re–F 1.94 Å, order 0.65", "Al–Cl 2.10 Å, order 1.17"], "forming": ["Re–Cl 4.05 Å, order 0.03", "Al–F 1.95 Å, order 0.38"], "charge_on_the_first_reactants_atoms_e": 0.29, "spin_on_them": 1.0}, {"what": "an intermediate with both the old and the new bonds", "enthalpy_over_the_free_reactants_at_298_K_kJ_mol": {"ωB97M-V": -29.2, "PW6B95-D3(BJ)": -33.5, "PBE0-D3(BJ)": -25.5, "r²SCAN-D4": -32.7, "range": "8.0 kJ/mol, 26% of their mean size", "signs": "agree"}, "entropy_at_298_K_J_mol_K": -165.6, "parting": ["Re–F 2.12 Å, order 0.40", "Al–Cl 2.23 Å, order 0.72"], "forming": ["Re–Cl 2.52 Å, order 0.61", "Al–F 1.77 Å, order 0.66"], "charge_on_the_first_reactants_atoms_e": -0.03, "spin_on_them": 0.99}]}], "rates": {"°C": [100, 200, 300, 400], "log10_rate_constant_cm3_per_molecule_and_s": {"ωB97M-V": [-14.1, -14.3, -14.5, -14.6], "PW6B95-D3(BJ)": [-14.1, -14.3, -14.4, -14.5], "PBE0-D3(BJ)": [-15.0, -15.0, -15.0, -15.0], "r²SCAN-D4": [-13.8, -14.0, -14.2, -14.3], "range": [1.2, 1.0, 0.8, 0.7]}, "ωB97M-V_log10_chance_per_collision": [-4.5, -4.8, -4.9, -5.0], "ωB97M-V_limited_at_300_°C_by": "a saddle", "ωB97M-V_tunnelling_factor_at_the_highest_saddle": [1.0, 1.0, 1.0, 1.0]}, "doubts": ["An open 5d shell has strong spin–orbit coupling, which is left out, and can move these energies by tens of kJ/mol.", "Some of these results are doubtful; see the notes after them."], "notes_on_the_results": {"doubts": ["Its highest saddle lies below the free reactants in electronic energy, where transition-state theory overstates the rate. No barrier was sought on the way into the complex before it."]}, "run_times": ["search over shapes, conformers and spins, with the learned potential OrbMol-v2, 4 runs (4 to 7 atoms): 13 to 22 s each on 4 vCPUs (AMD EPYC, Intel Xeon).", "ωB97X-D3(BJ) relaxations and vibrations, and single points in four functionals, in PySCF, 2 runs (7 atoms): 1,198 to 1,621 s each on 16 vCPUs (AMD EPYC).", "ωB97X-D3(BJ) relaxations and vibrations, and single points in four functionals, in PySCF, 2 runs (4 atoms): 68 to 91 s each on 4 vCPUs (AMD EPYC).", "search for a reaction's path, with the learned potential OrbMol-v2, 2 runs (11 atoms): 331 to 665 s each on 16 vCPUs (AMD EPYC).", "ωB97X-D3(BJ) saddle search and vibrations, and single points in four functionals, in PySCF, 2 runs (11 atoms): 6,373 to 7,442 s each on 16 vCPUs (Intel Xeon).", "ωB97X-D3(BJ) relaxation of a complex, its vibrations, and single points in four functionals, in PySCF, 3 runs (11 atoms): 3,259 to 3,692 s each on 16 vCPUs (AMD EPYC).", "CCSD(T) in a triple-zeta basis, and MP2 in that and a quadruple-zeta one, in PySCF, 2 runs (7 atoms): 3,675 to 5,913 s each on 16 vCPUs (AMD EPYC).", "CCSD(T) in a triple-zeta basis, and MP2 in that and a quadruple-zeta one, in PySCF, 2 runs (4 atoms): 62 to 81 s each on 4 vCPUs (AMD EPYC)."]}